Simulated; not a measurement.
{"series": "Ordered monolayers: R = 1H,1H,2H,2H-perfluorohexyl; R–SH → RS* + H*", "what_changes": "the face", "about": "These values are gathered from the members' own records, and the series may have further members that aren't given here. A pair of members is compared in the methods that have both. The methods disagree on it if two put it in opposite orders, each by more than any stated margin, and it's otherwise too close to tell if one is within that margin. Signs are counted likewise. A percentage is null where the mean size is within the margin. Agreement between methods doesn't show that they're right.", "quantities": [{"quantity": "the energy of the equation, per molecule, in eV", "methods_and_checks": ["Plane-wave PAW DFT in VASP 6.6.1, at 0 K with no vibrations. rev-vdW-DF2 relaxed the structures, and r²SCAN+rVV10, optB88-vdW and BEEF-vdW are single points on those. Each member's value is that of its density nearest to close packing, of up to three, leaving out any so crowded that a sparser layer is over 0.1 eV lower per molecule and lower even per area, and if possible any with an unbound molecule. Its note gives that density, which also moves its values. These calculations missed our marks against measured monolayers, as their changes of work function are off by 69 to 87%, mostly too negative, and their energies are unchecked. A second, harder search of 55 random layers found a packing over 0.1 eV lower for 3 of them, by up to 0.3 eV (16%). It moved their changes of work function, which depend strongly on the packing, by about 0.14 eV (12%) on average, and by up to 1.6 eV."], "members": [{"member": "bare AlN(10-10)", "note": "At 3.24 molecules per nm².", "rev-vdW-DF2": -3.5, "r²SCAN+rVV10": -3.74, "optB88-vdW": -3.8, "BEEF-vdW": -3.36}, {"member": "bare Cu₂O(111)", "note": "At 3.23 molecules per nm². One of the face's Cu has moved by 1.7 Å under the layer, and the values include that change of the face.", "rev-vdW-DF2": -2.12, "r²SCAN+rVV10": -2.44, "optB88-vdW": -2.42, "BEEF-vdW": -1.94}, {"member": "bare GaN(10-10)", "note": "At 3.04 molecules per nm².", "rev-vdW-DF2": -3.12, "r²SCAN+rVV10": -3.41, "optB88-vdW": -3.45, "BEEF-vdW": -3.05}, {"member": "bare anatase TiO₂(101)", "note": "At 3.45 molecules per nm². Protons moved as it relaxed. In each cell the molecules have given none to the face, where by the equation they give 2. The values are of the relaxed structure.", "rev-vdW-DF2": -1.21, "r²SCAN+rVV10": -1.38, "optB88-vdW": -1.57, "BEEF-vdW": -1.05}, {"member": "bare monoclinic HfO₂(-111)", "note": "At 3.44 molecules per nm². Protons moved as it relaxed. In each cell the molecules have given 2 to the face, where by the equation they give 3. The values are of the relaxed structure.", "rev-vdW-DF2": -1.74, "r²SCAN+rVV10": -2.01, "optB88-vdW": -2.05, "BEEF-vdW": -1.43}, {"member": "bare monoclinic HfO₂(001)", "note": "At 3.79 molecules per nm².", "rev-vdW-DF2": -1.87, "r²SCAN+rVV10": -2.19, "optB88-vdW": -2.21, "BEEF-vdW": -1.44}, {"member": "bare monoclinic WO₃(001)", "note": "At 3.69 molecules per nm². Protons moved as it relaxed. In each cell the molecules have given none to the face, where by the equation they give 2. The values are of the relaxed structure.", "rev-vdW-DF2": -1.37, "r²SCAN+rVV10": -1.5, "optB88-vdW": -1.73, "BEEF-vdW": -1.09}, {"member": "bare monoclinic ZrO₂(-111)", "note": "At 3.38 molecules per nm². Protons moved as it relaxed. In each cell the molecules have given 2 to the face, where by the equation they give 3. The values are of the relaxed structure.", "rev-vdW-DF2": -1.63, "r²SCAN+rVV10": -1.89, "optB88-vdW": -1.97, "BEEF-vdW": -1.32}, {"member": "bare rutile SnO₂(110)", "note": "At 3.11 molecules per nm².", "rev-vdW-DF2": -2.19, "r²SCAN+rVV10": -2.56, "optB88-vdW": -2.53, "BEEF-vdW": -1.81}, {"member": "bare rutile TiO₂(110)", "note": "At 3.49 molecules per nm². Protons moved as it relaxed. In each cell the molecules have given 1 to the face, where by the equation they give 2. The values are of the relaxed structure.", "rev-vdW-DF2": -1.31, "r²SCAN+rVV10": -1.49, "optB88-vdW": -1.63, "BEEF-vdW": -1.0}, {"member": "bare wurtzite ZnO(10-10)", "note": "At 2.98 molecules per nm².", "rev-vdW-DF2": -2.32, "r²SCAN+rVV10": -2.57, "optB88-vdW": -2.65, "BEEF-vdW": -2.21}, {"member": "bare α-Al₂O₃(0001)", "note": "At 3.41 molecules per nm².", "rev-vdW-DF2": -1.95, "r²SCAN+rVV10": -2.21, "optB88-vdW": -2.34, "BEEF-vdW": -1.69}], "agreement": {"margin": 0.1, "all methods": {"on_each_member's_sign": {"agree": 12, "disagree": 0}, "on_each_pair's_order": {"agree": 57, "disagree": 1, "too_close_to_tell": 8}}, "r²SCAN+rVV10 against rev-vdW-DF2": {"on_each_member's_sign": {"agree": 12, "disagree": 0}, "on_each_pair's_order": {"agree": 61, "disagree": 0, "too_close_to_tell": 5}, "mean_difference": -0.255, "mean_absolute_difference_as_percent_of_the_mean_size": 12.6, "mean_absolute_difference_in_changes_between_members_as_percent_of_their_mean_size": 10.1}, "optB88-vdW against rev-vdW-DF2": {"on_each_member's_sign": {"agree": 12, "disagree": 0}, "on_each_pair's_order": {"agree": 60, "disagree": 0, "too_close_to_tell": 6}, "mean_difference": -0.335, "mean_absolute_difference_as_percent_of_the_mean_size": 16.5, "mean_absolute_difference_in_changes_between_members_as_percent_of_their_mean_size": 3.9}, "BEEF-vdW against rev-vdW-DF2": {"on_each_member's_sign": {"agree": 12, "disagree": 0}, "on_each_pair's_order": {"agree": 60, "disagree": 0, "too_close_to_tell": 6}, "mean_difference": 0.245, "mean_absolute_difference_as_percent_of_the_mean_size": 12.1, "mean_absolute_difference_in_changes_between_members_as_percent_of_their_mean_size": 16.8}}}, {"quantity": "the change of work function, in eV", "methods_and_checks": ["Plane-wave PAW DFT in VASP 6.6.1, at 0 K with no vibrations. rev-vdW-DF2 relaxed the structures, and r²SCAN+rVV10, optB88-vdW and BEEF-vdW are single points on those. Each member's value is that of its density nearest to close packing, of up to three, leaving out any so crowded that a sparser layer is over 0.1 eV lower per molecule and lower even per area, and if possible any with an unbound molecule. Its note gives that density, which also moves its values. These calculations missed our marks against measured monolayers, as their changes of work function are off by 69 to 87%, mostly too negative, and their energies are unchecked. A second, harder search of 55 random layers found a packing over 0.1 eV lower for 3 of them, by up to 0.3 eV (16%). It moved their changes of work function, which depend strongly on the packing, by about 0.14 eV (12%) on average, and by up to 1.6 eV."], "members": [{"member": "bare AlN(10-10)", "note": "At 3.24 molecules per nm².", "rev-vdW-DF2": 0.62, "r²SCAN+rVV10": 0.66, "optB88-vdW": 0.64, "BEEF-vdW": 0.73}, {"member": "bare Cu₂O(111)", "note": "At 3.23 molecules per nm². One of the face's Cu has moved by 1.7 Å under the layer, and the values include that change of the face.", "rev-vdW-DF2": -0.52, "r²SCAN+rVV10": -0.49, "optB88-vdW": -0.52, "BEEF-vdW": -0.4}, {"member": "bare GaN(10-10)", "note": "At 3.04 molecules per nm².", "rev-vdW-DF2": 0.86, "r²SCAN+rVV10": 0.94, "optB88-vdW": 0.88, "BEEF-vdW": 0.99}, {"member": "bare anatase TiO₂(101)", "note": "At 3.45 molecules per nm². Protons moved as it relaxed. In each cell the molecules have given none to the face, where by the equation they give 2. The values are of the relaxed structure.", "rev-vdW-DF2": -0.55, "r²SCAN+rVV10": -0.56, "optB88-vdW": -0.55, "BEEF-vdW": -0.52}, {"member": "bare monoclinic HfO₂(-111)", "note": "At 3.44 molecules per nm². Protons moved as it relaxed. In each cell the molecules have given 2 to the face, where by the equation they give 3. The values are of the relaxed structure.", "rev-vdW-DF2": 0.14, "r²SCAN+rVV10": 0.19, "optB88-vdW": 0.16, "BEEF-vdW": 0.24}, {"member": "bare monoclinic HfO₂(001)", "note": "At 3.79 molecules per nm².", "rev-vdW-DF2": 0.0, "r²SCAN+rVV10": 0.04, "optB88-vdW": 0.02, "BEEF-vdW": 0.09}, {"member": "bare monoclinic WO₃(001)", "note": "At 3.69 molecules per nm². Protons moved as it relaxed. In each cell the molecules have given none to the face, where by the equation they give 2. The values are of the relaxed structure.", "rev-vdW-DF2": -0.58, "r²SCAN+rVV10": -0.58, "optB88-vdW": -0.57, "BEEF-vdW": -0.53}, {"member": "bare monoclinic ZrO₂(-111)", "note": "At 3.38 molecules per nm². Protons moved as it relaxed. In each cell the molecules have given 2 to the face, where by the equation they give 3. The values are of the relaxed structure.", "rev-vdW-DF2": 0.14, "r²SCAN+rVV10": 0.19, "optB88-vdW": 0.16, "BEEF-vdW": 0.23}, {"member": "bare rutile SnO₂(110)", "note": "At 3.11 molecules per nm².", "rev-vdW-DF2": 0.06, "r²SCAN+rVV10": 0.09, "optB88-vdW": 0.06, "BEEF-vdW": 0.14}, {"member": "bare rutile TiO₂(110)", "note": "At 3.49 molecules per nm². Protons moved as it relaxed. In each cell the molecules have given 1 to the face, where by the equation they give 2. The values are of the relaxed structure.", "rev-vdW-DF2": 0.14, "r²SCAN+rVV10": 0.16, "optB88-vdW": 0.14, "BEEF-vdW": 0.22}, {"member": "bare wurtzite ZnO(10-10)", "note": "At 2.98 molecules per nm².", "rev-vdW-DF2": 0.21, "r²SCAN+rVV10": 0.28, "optB88-vdW": 0.23, "BEEF-vdW": 0.31}, {"member": "bare α-Al₂O₃(0001)", "note": "At 3.41 molecules per nm².", "rev-vdW-DF2": 1.13, "r²SCAN+rVV10": 1.22, "optB88-vdW": 1.14, "BEEF-vdW": 1.22}], "agreement": {"margin": 0.3, "all methods": {"on_each_member's_sign": {"agree": 6, "disagree": 0, "too_close_to_tell": 6}, "on_each_pair's_order": {"agree": 46, "disagree": 0, "too_close_to_tell": 20}}, "r²SCAN+rVV10 against rev-vdW-DF2": {"on_each_member's_sign": {"agree": 6, "disagree": 0, "too_close_to_tell": 6}, "on_each_pair's_order": {"agree": 46, "disagree": 0, "too_close_to_tell": 20}, "mean_difference": 0.0408, "mean_absolute_difference_as_percent_of_the_mean_size": 10.3, "mean_absolute_difference_in_changes_between_members_as_percent_of_their_mean_size": 5.7}, "optB88-vdW against rev-vdW-DF2": {"on_each_member's_sign": {"agree": 6, "disagree": 0, "too_close_to_tell": 6}, "on_each_pair's_order": {"agree": 46, "disagree": 0, "too_close_to_tell": 20}, "mean_difference": 0.0117, "mean_absolute_difference_as_percent_of_the_mean_size": 2.8, "mean_absolute_difference_in_changes_between_members_as_percent_of_their_mean_size": 1.7}, "BEEF-vdW against rev-vdW-DF2": {"on_each_member's_sign": {"agree": 6, "disagree": 0, "too_close_to_tell": 6}, "on_each_pair's_order": {"agree": 46, "disagree": 0, "too_close_to_tell": 20}, "mean_difference": 0.0892, "mean_absolute_difference_as_percent_of_the_mean_size": 21.6, "mean_absolute_difference_in_changes_between_members_as_percent_of_their_mean_size": 5.1}}}]}